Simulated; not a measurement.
{"formula": "FrKTe5", "space_group": "Cm", "property": "band gap", "method": {"name": "HSE06, without phonons or spin–orbit coupling, but for the values that name the coupling", "program": "dft", "known_error": "In our tests on 27 semiconductors to which it gave under 1 eV, HSE06 missed the measured gap by 0.2 eV on average."}, "notes": ["HSE06's band edges were sought on its k-mesh, at points where the ground state's bands lie at or near their edges, and where its own levels pointed to a narrower gap. So a place that symmetry doesn't fix is usually taken from those bands, and is only rough.", "The change that spin–orbit coupling makes to the gap is from HSE06 made self-consistent with it.", "In our tests on 16 gaps under 4 eV, HSE06 with the coupling was 0.2 eV narrower than measured on average, and it can be 1 eV narrower in an ionic crystal.", "Coordinates of k are in the reciprocal axes of the conventional cell.", "The remaining notes are on the crystal's structure and ground state.", "Nearly all the compounds of Fr from which the hull is built are copies of like elements' compounds, so a missing competing phase is likelier than usual."], "structure": {"cell": {"a": 11.958, "b": 9.246, "c": 5.754, "beta": 117.47}, "sites": [["Fr", "2a", 0, 0, 0], ["K", "2a", 0.3653, 0, 0.7165], ["Te", "2a", 0.6821, 0, 0.3607], ["Te", "4b", 0.0927, 0.2679, 0.6058], ["Te", "4b", 0.2773, 0.2587, 0.1272]], "relaxed_in": "r²SCAN+rVV10", "starting_structure": "a guess, made by putting other elements into another crystal's structure, with its cell estimated from like compounds, by learned potentials and a fit to DFT's volumes"}, "values": {"band_gap_eV": 0.96, "gap_type": "indirect", "valence_top_at": "Γ", "conduction_bottom_at": "near k = (0.9, 0.38, −0.44)", "least_direct_gap_eV": 1.23, "least_direct_gap_at": "Γ", "band_gap_with_spin_orbit_eV": 0.84, "least_direct_gap_with_spin_orbit_eV": 1.13}, "ground_state": {"method": "r²SCAN+rVV10", "program": "dft", "energy_above_hull_meV_per_atom": 19, "band_gap_eV": 0.6, "band_gap_with_spin_orbit_eV": 0.52, "magnetic_order": "none"}, "run_times": {"this_property": ["HSE06 single point with band energies (7 atoms, 75 k-points, bands at 8 k-points): 51 s on 32 vCPUs (Intel Xeon).", "HSE06 single point with band energies (7 atoms, 18 k-points, bands at 1 k-point): 16 s on 16 vCPUs (Intel Xeon).", "HSE06+SOC single point with band energies (7 atoms, 18 k-points, bands at 1 k-point): 4.5 min on 32 vCPUs (Intel Xeon).", "Together these used 2.9 vCPU-hours."]}}